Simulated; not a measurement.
{"formula": "Ir4PtIn5", "space_group": "P4/mmm", "property": "Bader charges", "method": {"name": "r²SCAN, with Bader's analysis of the density", "program": "our DFT code", "known_error": "In our tests on over 100 crystals, our DFT code's and VASP's mean charges of an element differed by 0.01 e in the median, and by about 0.3 e at most, in perchlorates, where our DFT code's match a calculation with all the electrons."}, "notes": ["A Bader charge is not an oxidation state: in a salt it's usually smaller, and in an alloy it also counts how the atoms share the space.", "Our own script averages the atoms' charges, and gives any maximum of the density on a bond between two like atoms of a non-metal or metalloid to those atoms.", "Electrons between the atoms, as in an electride, count as an atom's unless the density has a maximum there.", "The values leave out spin–orbit coupling."], "structure": {"cell": {"a": 3.061, "c": 18.072}, "sites": [["Pt", "1a", 0, 0, 0], ["Ir", "2g", 0, 0, 0.2026], ["Ir", "2g", 0, 0, 0.4011], ["In", "1d", 0.5, 0.5, 0.5], ["In", "2h", 0.5, 0.5, 0.1055], ["In", "2h", 0.5, 0.5, 0.3027]], "relaxed_in": "r²SCAN", "starting_structure": "a guess, made by putting other elements into a known structure and scaling its cell"}, "values": {"mean_charges_e": {"Ir": -0.91, "Pt": -0.83, "In": 0.9}, "mean_basin_volumes_Å3": {"Pt": 20.6, "Ir": 19.8, "In": 13.9}}, "ground_state": {"method": "r²SCAN", "program": "our DFT code", "energy_above_hull_meV_per_atom": 88, "magnetic_order": "none"}, "run_times": {"this_property": ["Our DFT code, r²SCAN single point with Bader charges (10 atoms, 512 k-points): 26 s on 4 vCPUs (AMD EPYC)."]}}